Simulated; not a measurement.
{"formula": "Cs2NaPO4", "space_group": "P2_1/m", "property": "effective masses", "method": {"name": "r²SCAN without spin–orbit coupling or phonons, as the bare bands' conductivity masses, averaged over each edge's carriers at 300 K", "program": "The DFT code and BoltzTraP2 26.3.1", "known_error": "We have no test on bands as narrow as its holes', whose masses depend strongly on the functional, and whose real carriers often hop as small polarons, while in our tests the electrons' masses of 12 semiconductors were 8% off HSE06's."}, "notes": ["A carrier's mass is the harmonic mean over directions.", "The distance to the next band is the least at one k-point, among the states within 0.1 eV of the edge.", "The remaining notes are on the crystal's structure and ground state.", "The gap in r²SCAN is typically 20 to 30% too narrow, by our tests."], "structure": {"cell": {"a": 5.916, "b": 6.018, "c": 8.132, "beta": 92.2}, "sites": [["Cs", "2e", 0.1586, 0.25, 0.19], ["Cs", "2e", 0.7021, 0.25, 0.4949], ["Na", "2e", 0.6396, 0.25, 0.9774], ["P", "2e", 0.2108, 0.25, 0.767], ["O", "2e", 0.2021, 0.25, 0.5769], ["O", "2e", 0.9666, 0.25, 0.8305], ["O", "4f", 0.3399, 0.0412, 0.8335]], "relaxed_in": "r²SCAN", "starting_structure": "a guess, made by putting other elements into another crystal's structure, and relaxing or resizing it with learned potentials"}, "values": {"electron_mass_mₑ": 0.42, "electron_masses_by_direction_mₑ": {"at 26° from [10−1]": 0.39, "along b": 0.43, "at 8° from [101]": 0.45}, "electron_density_of_states_mass_mₑ": 0.42, "effective_density_of_conduction_states_at_300_K_per_cm3": 6.7e+18, "conduction_bottom_at": "Γ", "distance_to_the_next_conduction_band_eV": 0.43, "hole_mass_mₑ": 9.0, "hole_masses_by_direction_mₑ": {"along b": 5.5, "at 7° from the normal to the bc plane": 8.7, "at 7° from c": 26}, "hole_density_of_states_mass_mₑ": 15, "effective_density_of_valence_states_at_300_K_per_cm3": 1.5e+21, "valence_top_at": "Γ", "distance_to_the_next_valence_band_eV": 0.0}, "ground_state": {"method": "r²SCAN", "program": "dft", "energy_above_hull_meV_per_atom": 0, "magnetic_order": "none"}, "run_times": {"this_property": ["r²SCAN single point with band energies, 6 runs (16 atoms, 36 k-points): from 5 s (bands at 40 k-points) to 32 s (bands at 320 k-points) on 16 vCPUs, summing to 95 s.", "r²SCAN single point with band energies (16 atoms, 36 k-points, bands at 1 k-point): 10 s on 4 vCPUs (Intel Xeon).", "BoltzTraP2, band interpolation and Boltzmann transport (16 atoms, 7 bands, 566 irreducible k-points): 26 s on 4 vCPUs (AMD EPYC).", "Together these used 28 vCPU-minutes."]}}